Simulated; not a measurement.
{"series": "Solutes and the host's own atoms diffusing along the Σ3 (112)[1-10] symmetric tilt boundary of Nb (bcc)", "what_changes": "the moving element", "about": "These values are gathered from the members' own records, and the series may have further members that aren't given here. A pair of members is compared in the methods that have both. The methods disagree on it if two put it in opposite orders, each by more than any stated margin, and it's otherwise too close to tell if one is within that margin. Signs are counted likewise. A percentage is null where the mean size is within the margin. Agreement between methods doesn't show that they're right.", "quantities": [{"quantity": "activation energy in the easiest direction, in eV", "methods_and_checks": ["r²SCAN forms and saddles in the DFT code, from a learned potential's search, with the other methods as single points on those structures, scaled to their own lattices. They're at 0 K, with one defect in a small periodic cell. Each activation energy counts from the lowest state in its own cell, so a boundary that binds the mover can have a higher one than the crystal and still carry more. H, B, C, N and O were made to travel only as interstitials. This sort missed its lab check, of activation energies in metals. Differences between guests in one metal were off by 0.41 eV, or 148% of their measured size. Differences between metals' self-diffusion were off by 0.50 eV, or 54% of their measured size. Most guests' measurements are of the triple product, which includes segregation, and were compared with the route's top over the guest in the perfect crystal. The median of three of our higher-energy boundaries stood for a polycrystal. Each was taken in its easiest direction, though a real polycrystal needs the harder ones too."], "members": [{"member": "H", "r²SCAN": 0.16, "PBEsol": 0.18, "RPBE": 0.16}, {"member": "C", "note": "For C on a site, at the boundary: in its lowest form the two sides have sheared by 0.5 Å, which one defect couldn't do to a wide boundary, so its energy depends on the cell's coverage.", "r²SCAN": 1.82, "PBEsol": 1.87, "RPBE": 1.77}, {"member": "O", "r²SCAN": 1.49, "PBEsol": 1.53, "RPBE": 1.31}, {"member": "Nb's own atoms", "r²SCAN": 2.93, "PBEsol": 2.93, "RPBE": 2.7}], "agreement": {"margin": 0.05, "all methods": {"on_each_member's_sign": {"agree": 4, "disagree": 0}, "on_each_pair's_order": {"agree": 6, "disagree": 0}}, "PBEsol against r²SCAN": {"on_each_member's_sign": {"agree": 4, "disagree": 0}, "on_each_pair's_order": {"agree": 6, "disagree": 0}, "mean_difference": 0.0275, "mean_absolute_difference_as_percent_of_the_mean_size": 1.7, "mean_absolute_difference_in_changes_between_members_as_percent_of_their_mean_size": 2.0}, "RPBE against r²SCAN": {"on_each_member's_sign": {"agree": 4, "disagree": 0}, "on_each_pair's_order": {"agree": 6, "disagree": 0}, "mean_difference": -0.115, "mean_absolute_difference_as_percent_of_the_mean_size": 7.2, "mean_absolute_difference_in_changes_between_members_as_percent_of_their_mean_size": 9.5}}}, {"quantity": "segregation energy of the lowest state, in eV (negative where it's bound)", "methods_and_checks": ["r²SCAN forms and saddles in the DFT code, from a learned potential's search, with the other methods as single points on those structures, scaled to their own lattices. They're at 0 K, with one defect in a small periodic cell. Each activation energy counts from the lowest state in its own cell, so a boundary that binds the mover can have a higher one than the crystal and still carry more. H, B, C, N and O were made to travel only as interstitials. This sort missed its lab check, of activation energies in metals. Differences between guests in one metal were off by 0.41 eV, or 148% of their measured size. Differences between metals' self-diffusion were off by 0.50 eV, or 54% of their measured size. Most guests' measurements are of the triple product, which includes segregation, and were compared with the route's top over the guest in the perfect crystal. The median of three of our higher-energy boundaries stood for a polycrystal. Each was taken in its easiest direction, though a real polycrystal needs the harder ones too."], "members": [{"member": "H", "r²SCAN": 0.03, "PBEsol": 0.0, "RPBE": 0.02}, {"member": "C", "note": "For C on a site, at the boundary: in its lowest form the two sides have sheared by 0.5 Å, which one defect couldn't do to a wide boundary, so its energy depends on the cell's coverage.", "r²SCAN": -0.37, "PBEsol": -0.44, "RPBE": -0.39}, {"member": "O", "r²SCAN": -0.23, "PBEsol": -0.29, "RPBE": -0.24}], "agreement": {"margin": 0.05, "all methods": {"on_each_member's_sign": {"agree": 2, "disagree": 0, "too_close_to_tell": 1}, "on_each_pair's_order": {"agree": 3, "disagree": 0}}, "PBEsol against r²SCAN": {"on_each_member's_sign": {"agree": 2, "disagree": 0, "too_close_to_tell": 1}, "on_each_pair's_order": {"agree": 3, "disagree": 0}, "mean_difference": -0.0533, "mean_absolute_difference_as_percent_of_the_mean_size": 25.4, "mean_absolute_difference_in_changes_between_members_as_percent_of_their_mean_size": 10.0}, "RPBE against r²SCAN": {"on_each_member's_sign": {"agree": 2, "disagree": 0, "too_close_to_tell": 1}, "on_each_pair's_order": {"agree": 3, "disagree": 0}, "mean_difference": -0.0133, "mean_absolute_difference_as_percent_of_the_mean_size": 6.3, "mean_absolute_difference_in_changes_between_members_as_percent_of_their_mean_size": 2.5}}}, {"quantity": "activation energy in the easiest direction less the perfect crystal's, in eV", "methods_and_checks": ["r²SCAN forms and saddles in the DFT code, from a learned potential's search, with the other methods as single points on those structures, scaled to their own lattices. They're at 0 K, with one defect in a small periodic cell. Each activation energy counts from the lowest state in its own cell, so a boundary that binds the mover can have a higher one than the crystal and still carry more. H, B, C, N and O were made to travel only as interstitials. This sort missed its lab check, of activation energies in metals. Differences between guests in one metal were off by 0.41 eV, or 148% of their measured size. Differences between metals' self-diffusion were off by 0.50 eV, or 54% of their measured size. Most guests' measurements are of the triple product, which includes segregation, and were compared with the route's top over the guest in the perfect crystal. The median of three of our higher-energy boundaries stood for a polycrystal. Each was taken in its easiest direction, though a real polycrystal needs the harder ones too."], "members": [{"member": "H", "r²SCAN": 0.01, "PBEsol": 0.04, "RPBE": 0.01}, {"member": "C", "note": "For C on a site, at the boundary: in its lowest form the two sides have sheared by 0.5 Å, which one defect couldn't do to a wide boundary, so its energy depends on the cell's coverage.", "r²SCAN": 0.43, "PBEsol": 0.43, "RPBE": 0.43}, {"member": "O", "r²SCAN": 0.39, "PBEsol": 0.45, "RPBE": 0.39}, {"member": "Nb's own atoms", "r²SCAN": -0.29, "PBEsol": -0.33, "RPBE": -0.37}], "agreement": {"margin": 0.05, "all methods": {"on_each_member's_sign": {"agree": 3, "disagree": 0, "too_close_to_tell": 1}, "on_each_pair's_order": {"agree": 5, "disagree": 0, "too_close_to_tell": 1}}, "PBEsol against r²SCAN": {"on_each_member's_sign": {"agree": 3, "disagree": 0, "too_close_to_tell": 1}, "on_each_pair's_order": {"agree": 5, "disagree": 0, "too_close_to_tell": 1}, "mean_difference": 0.0125, "mean_absolute_difference_as_percent_of_the_mean_size": 11.6, "mean_absolute_difference_in_changes_between_members_as_percent_of_their_mean_size": 13.0}, "RPBE against r²SCAN": {"on_each_member's_sign": {"agree": 3, "disagree": 0, "too_close_to_tell": 1}, "on_each_pair's_order": {"agree": 5, "disagree": 0, "too_close_to_tell": 1}, "mean_difference": -0.02, "mean_absolute_difference_as_percent_of_the_mean_size": 7.1, "mean_absolute_difference_in_changes_between_members_as_percent_of_their_mean_size": 9.4}}}, {"quantity": "activation energy of that mover's dilute flux in the easiest direction less the perfect crystal's, in eV (with the segregation energy counted)", "methods_and_checks": ["r²SCAN forms and saddles in the DFT code, from a learned potential's search, with the other methods as single points on those structures, scaled to their own lattices. They're at 0 K, with one defect in a small periodic cell. Each activation energy counts from the lowest state in its own cell, so a boundary that binds the mover can have a higher one than the crystal and still carry more. H, B, C, N and O were made to travel only as interstitials. This sort missed its lab check, of activation energies in metals. Differences between guests in one metal were off by 0.41 eV, or 148% of their measured size. Differences between metals' self-diffusion were off by 0.50 eV, or 54% of their measured size. Most guests' measurements are of the triple product, which includes segregation, and were compared with the route's top over the guest in the perfect crystal. The median of three of our higher-energy boundaries stood for a polycrystal. Each was taken in its easiest direction, though a real polycrystal needs the harder ones too."], "members": [{"member": "H", "r²SCAN": 0.04, "PBEsol": 0.04, "RPBE": 0.04}, {"member": "C", "note": "For C on a site, at the boundary: in its lowest form the two sides have sheared by 0.5 Å, which one defect couldn't do to a wide boundary, so its energy depends on the cell's coverage.", "r²SCAN": 0.06, "PBEsol": -0.01, "RPBE": 0.04}, {"member": "O", "r²SCAN": 0.16, "PBEsol": 0.16, "RPBE": 0.15}], "agreement": {"margin": 0.05, "all methods": {"on_each_member's_sign": {"agree": 1, "disagree": 0, "too_close_to_tell": 2}, "on_each_pair's_order": {"agree": 2, "disagree": 0, "too_close_to_tell": 1}}, "PBEsol against r²SCAN": {"on_each_member's_sign": {"agree": 1, "disagree": 0, "too_close_to_tell": 2}, "on_each_pair's_order": {"agree": 2, "disagree": 0, "too_close_to_tell": 1}, "mean_difference": -0.0233, "mean_absolute_difference_as_percent_of_the_mean_size": 26.9, "mean_absolute_difference_in_changes_between_members_as_percent_of_their_mean_size": 58.3}, "RPBE against r²SCAN": {"on_each_member's_sign": {"agree": 1, "disagree": 0, "too_close_to_tell": 2}, "on_each_pair's_order": {"agree": 2, "disagree": 0, "too_close_to_tell": 1}, "mean_difference": -0.01, "mean_absolute_difference_as_percent_of_the_mean_size": 11.5, "mean_absolute_difference_in_changes_between_members_as_percent_of_their_mean_size": 16.7}}}]}